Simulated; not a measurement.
{"material": "P6₃/mmc MoS₂(0001) on P-6m2 GaSe(0001)", "family": "junctions of semiconductors and insulators", "design": {"substrate": "GaSe", "film": "MoS2", "fit": 1}, "method": "One abrupt interface between two stoichiometric slabs in vacuum, at 0 K, with the film strained to the substrate. Indices are on the axes of each space group's standard setting. Each crystal was relaxed beforehand in r²SCAN+rVV10 in VASP. The learned potential PET-MAD ranked its faces and endings, and with D3 chose the arrangement, and but for magnetic metals and some other magnets set the film's thinning and inner displacements and each slab's far face, which DFT holds as they are. r²SCAN+rVV10 in our DFT code (PAW, 480 eV, dipole correction) relaxed up to 6 Å on each side of the interface, and the same atoms of each slab alone, for up to three pairs of endings. The values are those of the pair with the highest work of separation less the cost of its two cuts, which is the potential's less what the bare slabs gain in DFT. Band edges are those of the unstrained bulk crystals in HSE06, plus any spin–orbit shift from r²SCAN in VASP, lined up by the atoms' potentials in each slab's middle, and followed to the interface along any field there.", "check_against_measurements": {"summary": "The valence offsets were compared with published measurements on 103 pairs, whatever face was measured, and the conduction offsets on 40, many of them derived from measured gaps. They were 0.91 and 0.93 eV off (root mean square). Half of the valence offsets were within 0.38 eV, but 19 missed by over 1 eV, and the worst by 3.9 eV. Sorted afterwards, those with a face that is said to be made neutral by a partly filled plane, or with a warning of a field, did no better than predicting no change, and those with a gap of over 6 eV were about 1.2 eV off. The work and the dipole are unchecked. About a fifth of the library was added after this comparison: most of its magnets, ordered alloys and semimetals, every crystal of over 24 atoms, and those with Pr, Nd or a noble gas.", "properties": {"valence offset": {"bar": "missed, with a mean error in a change of 0.92 eV, against a bar of 0.35 and 1.76 for predicting no change", "least_change_taken_as_resolved": "0.95 eV"}, "conduction offset": {"bar": "missed, with a mean error in a change of 0.70 eV, against a bar of 0.35 and 1.42 for predicting no change", "least_change_taken_as_resolved": "0.95 eV"}}}, "warnings": ["Nothing tests how far the two crystals would react in time, or whether this interface could be grown. Other faces, endings or oxygen contents can give very different values."], "substrate": {"formula": "GaSe", "space_group": "P-6m2", "lattice_lengths_A": [3.76, 3.76, 16.028], "face": "(0001)", "cells_in_the_ending": 1, "outer_planes_before_relaxing": "Se, Ga at 1.2 Å", "on_the_relaxed_bare_face": "each element's outermost atom lies at a depth of 0.0 Å for Se and 1.2 Å for Ga", "hse06_gap_eV": 1.78, "r2scan_rvv10_gap_without_spin_orbit_coupling_eV": 1.39, "spin_orbit_coupling_included": true, "bare_ionisation_energy_eV": 5.43, "bare_electron_affinity_eV": 3.65}, "film": {"formula": "MoS2", "space_group": "P6_3/mmc", "lattice_lengths_A": [3.175, 3.175, 12.402], "face": "(0001)", "cells_in_the_ending": 1, "outer_planes_before_relaxing": "S, Mo at 1.6 Å", "on_the_relaxed_bare_face": "each element's outermost atom lies at a depth of 0.0 Å for S and 1.5 Å for Mo", "note": "The lattice lengths are the unstrained crystal's, and the bare levels the strained film's.", "hse06_gap_eV": 1.45, "r2scan_rvv10_gap_without_spin_orbit_coupling_eV": 1.01, "spin_orbit_coupling_included": true, "bare_ionisation_energy_eV": 5.86, "bare_electron_affinity_eV": 4.41}, "fit": "4 cells of MoS₂(0001) on 3 of GaSe(0001), with [2-1-10] along [1-100], in 36.7 Å² and 96 atoms; the film is strained by +2.6% and +2.6% in the plane and −0.8% along its normal", "values": {"valence_offset_eV": -0.33, "conduction_offset_eV": -0.66, "work_of_separation_J_per_m2": 0.25, "shortest_distance_across_A": 3.54, "interface_dipole_eV": 0.1, "alignment": "staggered (type II), with the lower conduction edge in MoS₂ and the higher valence edge in GaSe"}, "standard_errors": {"valence_offset_eV": 0.01, "conduction_offset_eV": 0.01}, "definitions": {"valence_offset_eV": "The film's valence edge less the substrate's.", "conduction_offset_eV": "The film's conduction edge less the substrate's.", "work_of_separation_J_per_m2": "The energy to part the interface into two relaxed slabs, with the film still strained.", "shortest_distance_across_A": "The shortest distance between an atom of the substrate and one of the film.", "interface_dipole_eV": "How far joining raises the film's levels against the substrate's, from where a common vacuum level puts them.", "standard_errors": "Rough allowances for tied endings, a field in a slab, charge in r²SCAN's bands or a semimetal's gap on the k-mesh. They aren't statistical, and leave out the method's own error."}, "search": ["the learned potential PET-MAD, with D3's dispersion, relaxed 32 placings of 2 pairs of endings, and has a work of separation of 0.30 J/m² for this one", "GaSe ends, before relaxing and in one cell of its face, in Se, Ga at 1.2 Å", "MoS₂ ends, before relaxing and in one cell of its face, in S, Mo at 1.6 Å"], "other_endings": ["in the same DFT with GaSe ending in another arrangement of the same planes, which ranks 0.00 J/m² behind: valence offset −0.35 eV, conduction offset −0.68 eV, dipole +0.10 eV and work of separation 0.25 J/m², with a bare ionisation energy of 5.41 eV for GaSe and S–Se nearest across (its joined cell's furthest atom, of S, moved 0.02 Å)", "another pair of endings ties with the first, in this ranking or in the potential's alone, so its values could have come first"], "bonding": "shortest distance across 3.54 Å (S–Se, the film's atom first); contacts within 1.17 times their covalent radii and 0.7 Å of both atoms' shortest: none", "structure": {"cell_A": [[0.0, 6.512, 0.0], [-5.64, -3.256, 0.0], [0.0, 0.0, 67.2]], "symbols": "Se Ga Ga Se Se Ga Ga Se Se Ga Ga Se Se Ga Ga Se Se Ga Ga Se Se Ga Ga Se Se Ga Ga Se Se Ga Ga Se Se Ga Ga Se Se Ga Ga Se Se Ga Ga Se Se Ga Ga Se S Mo S S Mo S S Mo S S Mo S S Mo S S Mo S S Mo S S Mo S S Mo S S Mo S S Mo S S Mo S S Mo S S Mo S S Mo S S Mo S", "substrate_atoms": 48, "positions_from_the_learned_potential_A": [[-1.88, 1.09, 6.81], [-3.76, 0.0, 7.97], [-3.76, -0.0, 10.41], [-1.88, 1.09, 11.57], [-3.76, -0.0, 14.84], [-3.76, 2.17, 16.0], [-3.76, 2.17, 18.43], [-3.76, -0.0, 19.58], [-1.88, 1.09, 22.85], [-3.76, -0.0, 24.01], [-3.76, -0.0, 26.44], [-1.88, 1.09, 27.6], [-3.76, -0.0, 30.87], [-3.76, 2.17, 32.03], [-3.76, 2.16, 34.46], [-3.76, -0.01, 35.63], [-3.76, -2.17, 6.81], [-0.0, 0.0, 7.97], [-5.64, 3.26, 10.41], [-3.76, -2.17, 11.57], [0.0, 0.0, 14.84], [0.0, 2.17, 16.0], [0.0, 2.17, 18.43], [0.0, 0.0, 19.58], [-3.76, -2.17, 22.85], [0.0, 0.0, 24.01], [0.0, 0.0, 26.44], [-3.76, -2.17, 27.6], [0.0, 0.0, 30.87], [-0.0, 2.17, 32.03], [-5.64, -1.09, 34.47], [-5.63, 3.25, 35.62], [-0.0, 4.34, 6.81], [-1.88, 3.26, 7.97], [-1.88, 3.26, 10.41], [0.0, 4.34, 11.57], [-1.88, 3.26, 14.84], [-1.88, 5.43, 16.0], [-1.88, 5.43, 18.43], [-1.88, 3.26, 19.58], [0.0, 4.34, 22.85], [-1.88, 3.26, 24.01], [-1.88, 3.26, 26.44], [0.0, 4.34, 27.6], [-1.88, 3.26, 30.87], [-1.88, -1.09, 32.03], [-1.88, 5.42, 34.47], [-1.89, 3.26, 35.62], [-5.6, -2.04, 60.39], [-0.9, 2.85, 58.86], [-5.6, -2.04, 57.32], [-0.9, 2.84, 54.28], [-5.6, -2.04, 52.75], [-0.9, 2.84, 51.22], [-5.6, -2.04, 48.13], [-0.9, 2.84, 46.6], [-5.6, -2.04, 45.06], [-0.9, 2.85, 42.04], [-5.6, -2.04, 40.5], [-0.89, 2.84, 38.97], [-5.6, 1.22, 60.39], [-0.9, -0.41, 58.86], [-5.6, 1.22, 57.32], [-0.9, -0.41, 54.28], [-5.6, 1.22, 52.75], [-0.9, -0.41, 51.22], [-5.6, 1.21, 48.13], [-0.9, -0.41, 46.6], [-5.6, 1.22, 45.06], [-0.91, -0.41, 42.04], [-5.6, 1.22, 40.5], [-0.92, -0.41, 38.97], [-2.78, -0.41, 60.39], [-3.72, 1.22, 58.86], [-2.78, -0.41, 57.32], [-3.72, 1.22, 54.28], [-2.78, -0.41, 52.75], [-3.72, 1.22, 51.22], [-2.78, -0.41, 48.13], [-3.72, 1.22, 46.6], [-2.78, -0.41, 45.06], [-3.72, 1.22, 42.04], [-2.79, -0.41, 40.5], [-3.72, 1.23, 38.97], [-2.78, 2.85, 60.39], [-3.72, -2.04, 58.86], [-2.78, 2.85, 57.32], [-3.72, -2.04, 54.28], [-2.78, 2.84, 52.75], [-3.72, -2.04, 51.22], [-2.78, 2.84, 48.13], [-3.72, -2.04, 46.6], [-2.78, 2.84, 45.06], [-3.72, -2.04, 42.04], [-2.78, 2.85, 40.5], [-3.72, -2.04, 38.96]], "relaxed_positions_A": [[-1.88, 1.09, 6.81], [-3.76, 0.0, 7.97], [-3.76, -0.0, 10.41], [-1.88, 1.09, 11.57], [-3.76, 0.0, 14.84], [-3.76, 2.17, 16.0], [-3.76, 2.17, 18.43], [-3.76, 0.0, 19.58], [-1.88, 1.09, 22.85], [-3.76, 0.0, 24.01], [-3.76, 0.0, 26.44], [-1.88, 1.09, 27.6], [-3.76, 0.0, 30.87], [-3.76, 2.17, 32.02], [-3.76, 2.16, 34.45], [-3.76, -0.01, 35.61], [-3.76, -2.17, 6.81], [-0.0, 0.0, 7.97], [-5.64, 3.26, 10.41], [-3.76, -2.17, 11.57], [0.0, 0.0, 14.84], [0.0, 2.17, 16.0], [0.0, 2.17, 18.43], [0.0, 0.0, 19.58], [-3.76, -2.17, 22.85], [0.0, 0.0, 24.01], [0.0, 0.0, 26.44], [-3.76, -2.17, 27.6], [0.0, 0.0, 30.87], [-0.0, 2.17, 32.02], [-5.64, -1.09, 34.45], [-5.63, 3.26, 35.6], [-0.0, 4.34, 6.81], [-1.88, 3.26, 7.97], [-1.88, 3.26, 10.41], [0.0, 4.34, 11.57], [-1.88, 3.26, 14.84], [-1.88, 5.43, 16.0], [-1.88, 5.43, 18.43], [-1.88, 3.26, 19.58], [0.0, 4.34, 22.85], [-1.88, 3.26, 24.01], [-1.88, 3.26, 26.44], [0.0, 4.34, 27.6], [-1.88, 3.26, 30.87], [-1.88, -1.08, 32.02], [-1.88, 5.43, 34.45], [-1.88, 3.26, 35.6], [-5.6, -2.04, 60.47], [-0.9, 2.85, 58.94], [-5.6, -2.03, 57.4], [-0.9, 2.85, 54.36], [-5.6, -2.04, 52.83], [-0.9, 2.85, 51.3], [-5.6, -2.04, 48.21], [-0.9, 2.85, 46.68], [-5.6, -2.04, 45.14], [-0.9, 2.85, 42.05], [-5.6, -2.04, 40.52], [-0.89, 2.84, 38.99], [-5.6, 1.22, 60.47], [-0.9, -0.41, 58.94], [-5.6, 1.22, 57.4], [-0.9, -0.41, 54.36], [-5.6, 1.22, 52.83], [-0.9, -0.41, 51.3], [-5.6, 1.22, 48.21], [-0.9, -0.41, 46.68], [-5.6, 1.22, 45.14], [-0.91, -0.41, 42.05], [-5.6, 1.22, 40.52], [-0.92, -0.41, 39.0], [-2.78, -0.41, 60.47], [-3.72, 1.22, 58.94], [-2.78, -0.41, 57.4], [-3.72, 1.22, 54.36], [-2.78, -0.41, 52.83], [-3.72, 1.22, 51.3], [-2.78, -0.41, 48.21], [-3.72, 1.22, 46.68], [-2.78, -0.41, 45.14], [-3.72, 1.23, 42.05], [-2.79, -0.41, 40.52], [-3.72, 1.23, 38.99], [-2.78, 2.85, 60.47], [-3.72, -2.04, 58.94], [-2.78, 2.85, 57.4], [-3.72, -2.04, 54.36], [-2.78, 2.85, 52.83], [-3.72, -2.04, 51.3], [-2.78, 2.84, 48.21], [-3.72, -2.04, 46.68], [-2.78, 2.85, 45.14], [-3.72, -2.04, 42.05], [-2.78, 2.85, 40.52], [-3.72, -2.04, 38.98]], "largest_force_eV_per_A": 0.02}, "run_times": ["structure search with the learned potential PET-MAD and D3 (96 atoms): 110 s on 16 vCPUs (AMD EPYC).", "r²SCAN+rVV10 potentials and edges of a bulk crystal in our DFT code, 2 runs (6 to 8 atoms): 5 s each on 16 vCPUs (AMD EPYC, Intel Xeon).", "HSE06 band edges of a bulk crystal in our DFT code, 2 runs (6 to 8 atoms): 6 to 9 s each on 16 vCPUs (AMD EPYC).", "r²SCAN+rVV10 relaxation of a slab in our DFT code, 5 runs (48 to 96 atoms): 55 to 245 s each on 16 vCPUs (AMD EPYC, Intel Xeon).", "r²SCAN+rVV10 single point of a slab in our DFT code, 5 runs (48 to 96 atoms): 26 to 146 s each on 16 vCPUs (AMD EPYC)."]}